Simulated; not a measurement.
{"reaction": "AlH(CH3)2 + OH → Al(CH3)2 + H2O", "what": "Abstraction in the gas: OH takes H from Al.", "about": "One reaction of two uncharged molecules in the gas. The first is a precursor for atomic layer or chemical vapour deposition, a fragment of one or the product of its earlier exchanges, and the other a co-reactant, etchant, by-product or radical that it may meet. Such reactions run where doses overlap, and are only analogues of those on a surface. The reaction was listed by rule, so the same pair may react faster in another way, and its molecules may never have been made. Each is taken as a monomer, though some, such as BH3 and many of Al's, dimerise. Formulas show which atoms are joined, and no multiple bonds.", "method": {"program": "PySCF 2.15.1, in Gaussian basis sets with density fitting. Elements beyond Kr have scalar-relativistic core potentials, and lighter ones no relativity.", "search": "The learned potential OrbMol-v2 searched each molecule's shapes, conformers and spins. It sought the path from random guesses with the bonds half made, and by drawing the free molecules together, and followed each saddle down on both sides. Isomers of one complex are taken to interconvert freely.", "structures": "The lowest few forms of each molecule and the lowest path's saddles were relaxed in ωB97X-D3(BJ), in def2-TZVP with def2-SVP on C and H. So were that path's intermediates, and the reactants' complex and the deepest one where the potential binds them by over 34 kJ/mol, in one whole spin. That functional also gave the harmonic vibrations (by finite differences), the dipoles, the Mayer bond orders and the Hirshfeld charges, whose free atoms are spherical, spin-restricted Hartree–Fock ones.", "energies": "Single points on those structures in def2-TZVPD, with no counterpoise correction. ωB97M-V is the main method, and each molecule has the spin that is lowest in it. Open shells are unrestricted, and so is a singlet saddle, pair's complex or molecule with a partly filled d shell, where ωB97X-D3(BJ) finds that lower. Those states were tested for stability only in that functional, from which the others start. The d⁰ molecules of Cr, Ru and Os were tested too, unless a doubt says otherwise, but are taken as open shells only where all four functionals prefer that by 8 kJ/mol or more, since exact exchange favours it. Other singlet molecules are restricted and untested. r²SCAN has no exact exchange, and usually puts barriers too low. Spin–orbit coupling is left out, but for the levels of free O, OH and halogen atoms, which are from separate first-order PBE0 runs in our DFT code.", "CCSD(T)": "On restricted Hartree–Fock orbitals with a frozen core, in def2-TZVPP, plus MP2's change on going to def2-QZVPP. It isn't extrapolated to a complete basis. Transition metals' outer s and p shells, and the d shells of Ga to Br and In to I, are correlated in these valence bases with no counterpoise correction, which overbinds their saddles and complexes (by up to 26 kJ/mol, or 39%, in a few tests in MP2).", "thermal_terms": "Ideal gases at 1 bar, of rigid rotors with unscaled harmonic vibrations, each in one conformer. The entropy of modes under about 100 cm⁻¹ is damped by Grimme's formula. All the methods share these terms.", "rates": "Transition-state theory from the free reactants over each saddle, with Eckart's tunnelling. That is in series with their meeting, as hard spheres 5 Å across, and with the products' parting, by detailed balance with such a meeting (or for a single product, with its falling apart at kT/h). They're forward rates, in the limit of high pressure, with any complex in a steady state. An error of 10 kJ/mol changes one eightfold at 300 °C. The shared entropies' error can be tenfold too, and isn't in the spread."}, "known_errors": ["Against measurements on small molecules, ωB97M-V missed three of our five marks. Its reaction enthalpies are off by 7 kJ/mol on average (8%) in 27 cases with no transition metal, which passed, and by 20 (24%) in 14 with one, which missed. Its 16 rates of abstraction are off threefold on average, which passed. Its 12 other rates are off twentyfold, and their changes between like cases by 106%, which missed. The worst are its only two of transition metals: Ti(NMe2)4 with NH3 is ten million times too slow, for no known reason, and Fe(CO)4 with H2, which changes spin, 20,000 times too fast. Its 20 activation energies are off by 7 kJ/mol (42%), which missed. In that order CCSD(T), which lacks that Ti case, is off by 6%, 16%, elevenfold, eightfold and 21%. Four more cases have no calculated rate. Nearly all the rates are of silanes and germanes, and none is of Mo, W, Ru, Rh or Ir, nor of an exchange between centres, a silylation, an addition to an oxo or a transfer of O.", "In 47 random cases with a rate, most of them small, a separate search from other random starts gave one over ten times higher in 1 (2%), by 300,000 times, and over ten times lower in 2.", "DFT refines only the potential's lowest saddle for a stage, unless that fails. "], "molecules": {"AlH(CH3)2": {"spin": "singlet", "reacting_bonds": ["Al–H 1.59 Å, order 0.94"], "charges_e": ["Al +0.55"], "dipole_D": 0.75, "symmetry_number": 2}, "OH": {"spin": "doublet", "dipole_D": 1.75, "symmetry_number": 1}, "Al(CH3)2": {"spin": "doublet", "charges_e": ["Al +0.37"], "dipole_D": 0.54, "symmetry_number": 2}, "H2O": {"spin": "singlet", "reacting_bonds": ["O–H 0.96 Å, order 1.00"], "dipole_D": 2.05, "symmetry_number": 2}}, "reaction_enthalpy_at_298_K_kJ_mol": {"ωB97M-V": -126.2, "PW6B95-D3(BJ)": -136.3, "PBE0-D3(BJ)": -141.8, "r²SCAN-D4": -137.4, "CCSD(T)": -136.9, "range": "15.6 kJ/mol, 11% of their mean size", "signs": "agree"}, "of_which_zero_point_kJ_mol": 14.4, "reaction_entropy_at_298_K_J_mol_K": -1.0, "ωB97M-V_reaction_free_energy_at_1_bar_kJ_mol": {"100 °C": -125.9, "200 °C": -125.7, "300 °C": -125.5, "400 °C": -125.1}, "paths": [{"whole_spin": "doublet", "tries": 312, "path": "The lowest found. A lower one may exist.", "stages": [{"saddle_between": "the reactants' complex and the products' complex, by descents in DFT", "imaginary_mode_cm-1": "1134i", "enthalpy_over_the_free_reactants_at_298_K_kJ_mol": {"ωB97M-V": -150.8, "PW6B95-D3(BJ)": -156.0, "PBE0-D3(BJ)": -166.4, "r²SCAN-D4": -177.3, "CCSD(T)": -152.3, "range": "26.5 kJ/mol, 17% of their mean size", "signs": "agree"}, "of_which_zero_point_kJ_mol": 9.7, "entropy_at_298_K_J_mol_K": -141.2, "parting": ["Al–H 1.85 Å, order 0.57"], "forming": ["O–H 1.22 Å, order 0.43"], "other_bonds_between_the_two": ["Al–O 1.90 Å, order 0.56"], "charge_on_the_first_reactants_atoms_e": 0.07, "spin_on_them": 0.73, "structure_Å": "Al 0.00 0.00 0.00; C 1.93 0.23 0.14; H 2.22 0.63 1.13; H 2.28 0.96 -0.61; H 2.48 -0.71 -0.02; C -1.29 1.45 0.21; H -1.16 1.97 1.17; H -1.14 2.21 -0.58; H -2.34 1.12 0.16; H -0.61 -1.71 -0.34; O -0.46 -1.17 -1.43; H -1.38 -1.07 -1.74"}], "lowest_complexes_found": [{"what": "the reactants' complex", "enthalpy_over_the_free_reactants_at_298_K_kJ_mol": {"ωB97M-V": -218.5, "PW6B95-D3(BJ)": -222.5, "PBE0-D3(BJ)": -218.6, "r²SCAN-D4": -237.1, "range": "18.6 kJ/mol, 8% of their mean size", "signs": "agree"}, "entropy_at_298_K_J_mol_K": -120.1, "parting": ["Al–H 1.60 Å, order 0.94"], "forming": ["O–H 2.84 Å, order 0.00"], "other_bonds_between_the_two": ["Al–O 1.72 Å, order 1.15"], "charge_on_the_first_reactants_atoms_e": 0.26, "spin_on_them": 0.97}]}], "rates": {"°C": [100, 200, 300, 400], "log10_rate_constant_cm3_per_molecule_and_s": {"ωB97M-V": [-9.2, -9.2, -9.1, -9.1], "PW6B95-D3(BJ)": [-9.2, -9.2, -9.1, -9.1], "PBE0-D3(BJ)": [-9.2, -9.2, -9.1, -9.1], "r²SCAN-D4": [-9.2, -9.2, -9.1, -9.1], "CCSD(T)": [-9.2, -9.2, -9.1, -9.1], "range": [0.0, 0.0, 0.0, 0.0]}, "ωB97M-V_log10_chance_per_collision": [0.0, 0.0, 0.0, 0.0], "ωB97M-V_limited_at_300_°C_by": "the reactants' meeting, so this is only a ceiling, and the need to line up can make the real rate far lower", "ωB97M-V_tunnelling_factor_at_the_highest_saddle": [1.0, 1.0, 1.0, 1.0]}, "doubts": ["Some of these results are doubtful; see the notes after them."], "notes_on_the_results": {"doubts": ["Its highest saddle lies below the free reactants in electronic energy, where transition-state theory overstates the rate. No barrier was sought on the way into the complex before it."]}, "run_times": ["search over shapes, conformers and spins, with the learned potential OrbMol-v2, 4 runs (2 to 10 atoms): 9 to 23 s each on 4 vCPUs (AMD EPYC, Intel Xeon).", "ωB97X-D3(BJ) relaxations and vibrations, and single points in four functionals, in PySCF, 4 runs (2 to 10 atoms): 7 to 219 s each on 4 vCPUs (AMD EPYC).", "search for a reaction's path, with the learned potential OrbMol-v2, 2 runs (12 atoms): 194 to 280 s each on 16 vCPUs (AMD EPYC).", "ωB97X-D3(BJ) saddle search and vibrations, and single points in four functionals, in PySCF (12 atoms): 857 s on 4 vCPUs (AMD EPYC).", "ωB97X-D3(BJ) relaxation of a complex, its vibrations, and single points in four functionals, in PySCF (12 atoms): 432 s on 4 vCPUs (AMD EPYC).", "CCSD(T) in a triple-zeta basis, and MP2 in that and a quadruple-zeta one, in PySCF, 2 runs (9 to 12 atoms): 197 to 1,719 s each on 8 vCPUs (AMD EPYC).", "CCSD(T) in a triple-zeta basis, and MP2 in that and a quadruple-zeta one, in PySCF, 3 runs (2 to 10 atoms): 5 to 158 s each on 4 vCPUs (AMD EPYC)."]}